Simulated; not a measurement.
{"formula": "AuAlCr4S8", "space_group": "F-43m", "property": "magnetic ground state among collinear orders", "method": {"name": "r²SCAN", "program": "dft", "known_error": "On insulators without a U in our tests, it told rightly whether a magnet has a net moment or is an antiferromagnet in 124 of 135, missed measured ordered moments by 0.4 μB on average, and gave an order to 9 of 22 that really have none. Its competing phases and elements may have used one too. Put on one zero, their energies agreed within 0.13 meV per atom in nine of ten, but about one magnetic run in fifty ended in another state."}, "notes": ["The moments are spins alone, and a site's is that within a sphere whose radius is about 0.4 of its atom's shortest bond.", "A label such as S2 counts that element's sites, in the structure's order.", "The values with spin–orbit coupling rest on a further run, with no atom moved and the spins started along c. All the others leave it out."], "caution": "Some of these results are doubtful; see the notes after them.", "structure": {"cell": {"a": 10.063}, "sites": [["Au", "4a", 0, 0, 0], ["Al", "4c", 0.25, 0.25, 0.25], ["Cr", "16e", 0.6276, 0.6276, 0.6276], ["S", "16e", 0.3817, 0.3817, 0.3817], ["S", "16e", 0.8614, 0.8614, 0.8614]], "relaxed_in": "r²SCAN", "starting_structure": "a guess, made by putting other elements into another crystal's structure, and relaxing or resizing it with learned potentials"}, "values": {"magnetic_order": "antiferromagnetic", "kind_of_order_is_decided_in_this_method": true, "net_moment_μB_per_formula_unit": 0.0, "site_moments_μB": {"Cr": [2.74, -2.74], "S2": [0.1, -0.1]}, "with_spin_orbit": {"sizes_of_spin_moments_μB": {"Cr": 2.74}}, "without_it_on_the_same_k_points": {"sizes_of_spin_moments_μB": {"Cr": 2.74}}, "list_of_orders": [{"order": "the ground state's order (spins opposed in none of the Cr–Cr pairs at 3.47 Å, 2/3 at 3.65 Å and 2/3 at 6.17 Å)", "energy_meV_per_magnetic_atom": -3.0}, {"order": "parallel spins", "energy_meV_per_magnetic_atom": 0}, {"order": "spins opposed in half of the Cr–Cr pairs at 3.47 Å, half at 3.65 Å and half at 6.17 Å", "energy_meV_per_magnetic_atom": 32}, {"order": "spins opposed in 2/3 of the Cr–Cr pairs at 3.47 Å, none at 3.65 Å and 2/3 at 6.17 Å", "energy_meV_per_magnetic_atom": 34}]}, "ground_state": {"method": "r²SCAN", "program": "dft", "energy_above_hull_meV_per_atom": 12}, "notes_on_the_results": {"notes": ["By their coarse meshes of k-points, the list's energies can be several meV off.", "Spins are parallel out to 3.48 Å, and opposed in 2/3 of the Cr–Cr pairs at 3.63 Å. The spins form (100) layers 2.6 Å apart, two up and two down.", "This is the lowest state found from seven collinear starts. The list's distances and energies, per Cr, are from rougher runs with fewer k-points, on the structure relaxed from parallel spins. With the two compared states relaxed and with the full k-points, this state lies 4.0 meV per Cr below parallel spins. The list leaves out further states, from +36 up.", "In its magnetic order, a distortion strains the crystal by up to 0.3%, which is averaged out in the structure that is given.", "Without a U, the gap in r²SCAN of a compound with moments on an open d shell can be several times too narrow."]}}